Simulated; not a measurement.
{"film": "amorphous In–Ga oxide (In:Ga = 1:2)", "defect": "an added N₂ molecule", "series": "N₂ molecules in amorphous In–Ga oxide (In:Ga = 1:2), from site to site", "method": "Plane-wave PAW DFT in our DFT code, at the one k-point (¼, ¼, ¼) and at the film's own fixed lattice. r²SCAN found the structures, with the middle of a smooth cutoff at 330 eV in the searches and then at 540 eV. HSE06, DD-PBE0 and HISS are single points at those structures, at 510 eV. DD-PBE0 has 1/ε∞ = 0.284 of exact exchange, by the film's calculated ε∞, and HISS is a double range-separated hybrid. An even number of electrons was relaxed without spin, and then tested for a lower magnetic state in r²SCAN, but not in the hybrids. \"HSE06, relaxed\" is no single point, but has each structure converged again in HSE06. At each charge DFT relaxed starting structures about the site. Where a first round of those gave a form of the wanted sort, with an even number of electrons, a learned potential proposed more. The lowest form of that sort was taken, which needn't be the lowest in the cell. Where hops were searched, it then settled, step by step, into any lower minimum that it reaches with its charge kept, either over less than 0.2 eV or, if that minimum is no hop away, by a way no higher than its lowest hop. The film wasn't annealed about it. Only whole, neutral N₂ was searched. The first starts lay within about 3.5 Å of the chosen O, and were followed wherever they relaxed to. No dispersion correction was added, which would lower a molecule's energy in the film. Its turning and rattling are treated as harmonic vibrations, which is crude in a wide void. A formation energy counts from the free molecule at rest. The edges are from a 2×2×2 mesh through Γ. Electrons that spread over more than a quarter of the atoms are the band's, and give no value. Atoms' charges and spins, lengths and harmonic wavenumbers are r²SCAN's, the last with all but the defect's own atoms held. A free energy adds the ideal gases, those atoms' modes and an O₂'s spin states, less the chosen O's three modes for each O of the film that those atoms include or replace, and no other change in the film's vibrations or edges. To see whether the glass itself had relaxed, each of r²SCAN's forms was undone and relaxed, which can miss a gain. A form one hop away wasn't, and may include one. It's the end of a hop that was recorded, and others may end lower. In, Ga and Zn count as bonded to O, F or N within 2.65, 2.35 and 2.5 Å, and to Cl within 0.35 more. Two anions are bonded within 2.1 Å, or 2.3 with Cl. A metal's count of O leaves out an added O₂. Its bond to O is broken or made if it passes that length by 0.15 Å on both sides. Coordinates are in Å from the middle of the defect's anions, or from the O that has most of a lone hole, as are a form's distances to the chosen site and to other forms. The film's change leaves out any atom that is added or taken out, with its bonds.", "film's_making": "The film is modelled by 8 cubic, periodic and stoichiometric cells of 180 atoms, with no surface and no hydrogen of their own. A learned potential cooled each from a melt, at 10 K/ps from 1,900 to 700 K, at no pressure. r²SCAN relaxed the cells to zero pressure, though a cube keeps a shear stress of about 1 GPa, and aged them: it put a vacancy (neutral, and +2) or a proton at each O, or a hydride beside each metal atom, relaxed, undid that and relaxed again, and kept any form that was over 0.04 eV lower with no O–O or metal–metal bond. A wider search can still find lower ones. A sputtered or ALD film isn't made so, and its structure may differ.", "known_errors": "At 30 sites of ten such defects in three compositions, r²SCAN's search was repeated with up to twice the starts and other random shakes. Of their 55 forms, 51 kept their energy within 0.05 eV. The other four differed by 0.3 to 0.5 eV (20 to 35% of r²SCAN's mean gap), two each way, so a search can miss a lower form. In cells four times as large, relaxed again in r²SCAN at the lower cutoff and with no new search, 55 formation energies moved by 0.13 eV, and 39 levels by 0.12 (root mean squares; both about 9% of that gap). Those of charged added O, of two holes and of two trapped electrons moved by up to 0.5. At the same structures, 16 r²SCAN levels differed in VASP by 0.04 eV, and 47 formation energies by 0.08 (root mean squares; 3 and 6% of that gap).", "lab_check": "No energy or level of this defect in an amorphous film was compared with a measurement, so those and their trends with composition are unchecked.", "cell": {"atoms": "In24 Ga48 O108", "side_Å": 13.18, "film's_density_g/cm³": 5.82}, "site": "cell 8, site 87, an O that was chosen beside its cell's widest void", "cell's_gap_eV": {"r²SCAN": 1.74, "HSE06": 2.8, "DD-PBE0": 3.84, "HISS": 3.78, "HSE06, relaxed": 2.84}, "charges": [{"charge": "0", "starting_structures": "27", "it_is": "an N₂ molecule", "bonds": ["N–N at 1.101 Å"], "its_anions": [{"atom": "N", "its_metals_(and_how_many_O_each_has)": "In at 2.62 Å (4 O)", "Bader_charge_e": -0.11}, {"atom": "N", "its_metals_(and_how_many_O_each_has)": "none", "Bader_charge_e": -0.03}], "from_the_chosen_site_Å": 2.32, "film's_change": {"furthest_move": "O by 0.44 Å", "bonds_broken": "1 In–O"}, "atoms_within_3.5_Å_xyz": "N -0.01 0.08 -0.55; N 0.01 -0.08 0.55; O -2.00 0.91 1.34; O 1.63 -1.86 1.05; In 1.93 -1.63 -0.99; O 0.05 2.58 -0.95; O 0.95 2.27 1.52; O -2.46 -0.63 -1.44; O -0.79 -2.83 -0.11; O 2.67 0.32 -1.27; In 2.02 2.18 -0.32; Ga -2.98 -0.20 0.26; Ga -1.25 -1.93 -2.02; In -0.98 2.81 0.88; In -0.22 -2.53 1.82; O 0.56 -1.85 -2.48", "its_own_atoms'_wavenumbers_cm⁻¹": [2305, 379, 300, 250, 185, 109], "formation_energy_eV": {"r²SCAN": 1.76, "HSE06": 2.11, "DD-PBE0": 2.07, "HISS": 1.99, "HSE06, relaxed": 2.11}, "to_add_for_a_free_energy_eV": {"against": "1 bar of N₂", "100 °C": 0.63}}], "note_on_the_runs": "A run of rough relaxations has up to four, with the time of all and the steps of the longest.", "run_times": ["rough r²SCAN relaxations of a search, in our DFT code, 8 runs (180 to 182 atoms): 100 to 2,308 s each on 4 vCPUs (AMD EPYC, Intel Xeon).", "relaxations with a learned potential, and not DFT (182 atoms): 8 s on one shared H100.", "r²SCAN relaxation and single point, in our DFT code, 2 runs (180 to 182 atoms): 244 to 300 s each on 8 vCPUs (AMD EPYC).", "single points in HSE06, DD-PBE0, HISS, with the search for lower states, in our DFT code (182 atoms): 53 s on one H100.", "HSE06 relaxation and single point, in our DFT code (182 atoms): 25 s on one H100.", "r²SCAN force constants by finite differences, in our DFT code, 2 runs (180 to 182 atoms): 390 to 704 s each on 8 vCPUs (AMD EPYC, Intel Xeon).", "the molecule N₂ in each method, with its modes, in our DFT code (2 atoms): 132 s on 8 vCPUs (AMD EPYC).", "rough r²SCAN relaxations of a search, in our DFT code (180 atoms): 70 s on 8 vCPUs (AMD EPYC).", "single points in HSE06, DD-PBE0, HISS, with the search for lower states, in our DFT code (180 atoms): 38 s on one H200.", "HSE06 relaxation and single point, in our DFT code (180 atoms): 19 s on one H200.", "single points in r²SCAN, HSE06, DD-PBE0, HISS, with the search for lower states, in our DFT code (180 atoms): 131 s on one H200.", "single points in HSE06, with the search for lower states, in our DFT code (180 atoms): 2,797 s on 32 vCPUs (Intel Xeon)."]}